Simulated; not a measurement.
{"material": "F-43m InP(100) on I4mm Pb₂ZrTiO₆(110) [perovskite (100)]", "family": "junctions of semiconductors and insulators", "design": {"substrate": "Pb2ZrTiO6", "film": "InP", "fit": 1}, "method": "One abrupt interface between two stoichiometric slabs in vacuum, at 0 K, with the film strained to the substrate. Indices are on the axes of each space group's standard setting. Each crystal was relaxed beforehand in r²SCAN+rVV10 in VASP. The learned potential PET-MAD ranked its faces and endings, and with D3 chose the arrangement, and but for magnetic metals and some other magnets set the film's thinning and inner displacements and each slab's far face, which DFT holds as they are. r²SCAN+rVV10 in our DFT code (PAW, 480 eV, dipole correction) relaxed up to 6 Å on each side of the interface, and the same atoms of each slab alone, for up to three pairs of endings. The values are those of the pair with the highest work of separation less the cost of its two cuts, which is the potential's less what the bare slabs gain in DFT. Band edges are those of the unstrained bulk crystals in HSE06, plus any spin–orbit shift, lined up by the atoms' potentials in each slab's middle, and followed to the interface along any field there. The spin–orbit shifts of Pb₂ZrTiO₆ are HSE06's own, on that build. They're how far the whole zone's edges move, against the mean potential, when the coupling is turned on. The spin–orbit shifts of InP are from r²SCAN in VASP.", "check_against_measurements": {"summary": "The valence offsets were compared with published measurements on 103 pairs, whatever face was measured, and the conduction offsets on 40, many of them derived from measured gaps. They were 0.91 and 0.93 eV off (root mean square). Half of the valence offsets were within 0.38 eV, but 19 missed by over 1 eV, and the worst by 3.9 eV. Sorted afterwards, those with a face that is said to be made neutral by a partly filled plane, or with a warning of a field, did no better than predicting no change, and those with a gap of over 6 eV were about 1.2 eV off. The work and the dipole are unchecked. About a fifth of the library was added after this comparison: most of its magnets, ordered alloys and semimetals, every crystal of over 24 atoms, and those with Pr, Nd or a noble gas.", "properties": {"valence offset": {"bar": "missed, with a mean error in a change of 0.92 eV, against a bar of 0.35 and 1.76 for predicting no change", "least_change_taken_as_resolved": "0.95 eV"}, "conduction offset": {"bar": "missed, with a mean error in a change of 0.70 eV, against a bar of 0.35 and 1.42 for predicting no change", "least_change_taken_as_resolved": "0.95 eV"}}}, "known_limit": "Our DFT code often warns that a k-mesh, which is shifted off Γ, lacks the crystal's symmetry. For 107 bulk crystals with that warning, the HSE06 gaps were within 0.1 eV of VASP's. Its effect on the slabs is untested.", "warnings": ["Pb₂ZrTiO₆ is a small ordered cell, which stands for a crystal whose mixed atoms are usually disordered. Its gap and band edges may differ from a random one's by a few tenths of an eV.", "Nothing tests how far the two crystals would react in time, or whether this interface could be grown. Other faces, endings or oxygen contents can give very different values."], "caution": "Some of these results are doubtful; see the notes after them.", "substrate": {"formula": "Pb2ZrTiO6", "space_group": "I4mm", "lattice_lengths_A": [5.683, 5.683, 8.287], "face": "(110)", "cells_in_the_ending": 1, "outer_planes_before_relaxing": "ZrTiO₄, Pb₂O₂ at 2.0 Å", "on_the_relaxed_bare_face": "each element's outermost atom lies at a depth of 0.0 Å for O, 0.1 Å for Zr, 0.2 Å for Ti and 1.7 Å for Pb", "hse06_gap_eV": 3.11, "r2scan_rvv10_gap_without_spin_orbit_coupling_eV": 2.58, "spin_orbit_coupling_included": true, "bare_ionisation_energy_eV": 5.81, "bare_electron_affinity_eV": 2.7}, "film": {"formula": "InP", "space_group": "F-43m", "lattice_lengths_A": [5.886, 5.886, 5.886], "face": "(100)", "cells_in_the_ending": 2, "outer_planes_before_relaxing": "In, P₂ at 1.5 Å, In₂ at 2.9 Å", "on_the_relaxed_bare_face": "each element's outermost atom lies at a depth of 0.0 Å for In and 0.3 Å for P", "note": "The lattice lengths are the unstrained crystal's, and the bare levels the strained film's.", "hse06_gap_eV": 1.38, "r2scan_rvv10_gap_without_spin_orbit_coupling_eV": 1.06, "spin_orbit_coupling_included": true, "bare_ionisation_energy_eV": 5.02, "bare_electron_affinity_eV": 3.64}, "fit": "2 cells of InP(100) on 1 of Pb₂ZrTiO₆(110), with [001] along [1-11], in 33.3 Å² and 82 atoms; the film is strained by −0.4% and −3.5% in the plane and +2.3% along its normal", "values": {"valence_offset_eV": 1.3, "conduction_offset_eV": -0.43, "work_of_separation_J_per_m2": 1.14, "shortest_distance_across_A": 2.13, "interface_dipole_eV": 0.5, "alignment": "straddling (type I), with the lower conduction edge in InP and the higher valence edge in InP"}, "standard_errors": {}, "definitions": {"valence_offset_eV": "The film's valence edge less the substrate's.", "conduction_offset_eV": "The film's conduction edge less the substrate's.", "work_of_separation_J_per_m2": "The energy to part the interface into two relaxed slabs, with the film still strained.", "shortest_distance_across_A": "The shortest distance between an atom of the substrate and one of the film.", "interface_dipole_eV": "How far joining raises the film's levels against the substrate's, from where a common vacuum level puts them."}, "search": ["the learned potential PET-MAD, with D3's dispersion, relaxed 32 placings of 4 pairs of endings, and has a work of separation of 1.17 J/m² for this one", "Pb₂ZrTiO₆ ends, before relaxing and in one cell of its face, in ZrTiO₄, Pb₂O₂ at 2.0 Å", "InP(100) is made neutral by a partly filled outer plane, and ends, before relaxing and in 2 cells of its face, in In, P₂ at 1.5 Å, In₂ at 2.9 Å", "Pb₂ZrTiO₆'s indices are on its ordered cell's axes, and its (110) is the (100) face of its parent perovskite"], "other_endings": null, "bonding": "shortest distance across 2.13 Å (In–O, the film's atom first); contacts within 1.17 times their covalent radii and 0.7 Å of both atoms' shortest: In–O 3.0 per nm² at 2.13 Å, P–Zr 3.0 per nm² at 2.87 Å, P–Ti 3.0 per nm² at 2.95 Å", "structure": {"cell_A": [[5.772, 0.0, 0.0], [-0.177, 5.769, 0.0], [0.0, 0.0, 56.0]], "symbols": "O Pb Pb O Zr Ti O O O O O Pb Pb O Zr Ti O O O O O Pb Pb O Zr Ti O O O O O Pb Pb O Zr Ti O O O O O Pb Pb O Zr Ti O O O O In P P In In P P In In P P In In P P In In P P In In P P In In P P In In P P In", "substrate_atoms": 50, "positions_from_the_learned_potential_A": [[4.8, 1.56, 6.87], [4.1, 3.86, 6.96], [1.29, 1.42, 6.89], [1.71, 3.7, 6.99], [4.5, 1.13, 8.86], [1.47, 4.09, 8.82], [3.43, 2.86, 8.91], [-0.03, 5.16, 8.76], [2.82, 5.53, 8.78], [0.63, 2.26, 8.96], [1.75, 3.92, 10.83], [1.43, 1.33, 10.97], [4.19, 4.09, 10.92], [4.72, 1.11, 10.95], [1.51, 4.14, 12.91], [4.49, 1.24, 12.91], [0.11, 5.5, 12.91], [3.18, 2.52, 12.91], [0.28, 2.45, 12.91], [3.16, 5.42, 12.91], [4.69, 1.05, 14.86], [4.25, 4.28, 14.92], [1.45, 1.39, 14.92], [1.72, 3.93, 14.97], [4.48, 1.25, 16.92], [1.52, 4.12, 16.92], [3.08, 2.61, 16.92], [0.2, 5.4, 16.92], [3.07, 5.33, 16.92], [0.36, 2.53, 16.92], [1.72, 3.93, 18.87], [1.45, 1.39, 18.93], [4.25, 4.28, 18.93], [4.69, 1.05, 18.99], [1.53, 4.13, 20.93], [4.51, 1.29, 20.94], [0.05, 5.42, 20.97], [3.22, 2.56, 20.94], [0.3, 2.42, 20.85], [3.12, 5.47, 21.0], [4.73, 1.15, 22.92], [4.44, 4.35, 22.92], [1.51, 1.38, 23.11], [1.5, 3.84, 22.99], [4.4, 1.25, 24.94], [1.56, 4.21, 24.81], [2.98, 2.58, 24.88], [0.21, 5.43, 24.84], [3.0, 5.39, 24.69], [0.26, 2.61, 25.12], [3.12, 5.47, 49.13], [1.59, 1.37, 48.91], [4.84, 3.82, 48.91], [3.21, 2.59, 47.3], [0.23, 5.48, 47.3], [1.73, 4.04, 45.81], [4.69, 1.15, 45.81], [3.12, 5.48, 44.28], [0.33, 2.6, 44.28], [1.81, 1.15, 42.81], [4.61, 4.04, 42.81], [3.21, 2.6, 41.27], [0.24, 5.48, 41.27], [1.72, 4.04, 39.8], [4.7, 1.15, 39.8], [3.12, 5.48, 38.26], [0.33, 2.6, 38.26], [1.81, 1.15, 36.79], [4.61, 4.04, 36.79], [3.21, 2.6, 35.25], [0.24, 5.48, 35.25], [1.72, 4.04, 33.78], [4.7, 1.15, 33.78], [3.12, 5.48, 32.24], [0.33, 2.6, 32.24], [1.8, 1.17, 30.77], [4.63, 4.03, 30.79], [3.22, 2.61, 29.23], [0.27, 5.44, 29.24], [1.99, 4.31, 27.7], [4.46, 0.89, 27.76], [0.4, 2.54, 27.26]], "relaxed_positions_A": [[4.8, 1.56, 6.87], [4.1, 3.86, 6.96], [1.29, 1.42, 6.89], [1.71, 3.7, 6.99], [4.5, 1.13, 8.86], [1.47, 4.09, 8.82], [3.43, 2.86, 8.91], [-0.03, 5.16, 8.76], [2.82, 5.53, 8.78], [0.63, 2.26, 8.96], [1.75, 3.92, 10.83], [1.43, 1.33, 10.97], [4.19, 4.09, 10.92], [4.72, 1.11, 10.95], [1.51, 4.14, 12.91], [4.49, 1.24, 12.91], [0.11, 5.5, 12.91], [3.18, 2.52, 12.91], [0.28, 2.45, 12.91], [3.16, 5.42, 12.91], [4.69, 1.05, 14.86], [4.25, 4.28, 14.92], [1.45, 1.39, 14.92], [1.72, 3.93, 14.97], [4.48, 1.25, 16.92], [1.52, 4.12, 16.92], [3.08, 2.61, 16.92], [0.2, 5.4, 16.92], [3.07, 5.33, 16.92], [0.36, 2.53, 16.92], [1.72, 3.93, 18.87], [1.45, 1.39, 18.93], [4.25, 4.28, 18.93], [4.69, 1.05, 18.99], [1.53, 4.13, 20.92], [4.5, 1.28, 20.94], [0.07, 5.45, 21.0], [3.21, 2.55, 20.93], [0.29, 2.43, 20.85], [3.12, 5.46, 21.0], [4.73, 1.18, 22.92], [4.44, 4.33, 22.96], [1.47, 1.35, 23.05], [1.51, 3.83, 22.99], [4.39, 1.26, 24.94], [1.56, 4.2, 24.81], [2.97, 2.58, 24.93], [0.2, 5.42, 24.83], [3.0, 5.38, 24.68], [0.23, 2.62, 25.12], [3.14, 5.48, 49.17], [1.62, 1.38, 48.94], [4.87, 3.83, 48.94], [3.24, 2.6, 47.33], [0.26, 5.49, 47.33], [1.76, 4.05, 45.84], [4.72, 1.16, 45.84], [3.15, 5.49, 44.32], [0.35, 2.6, 44.32], [1.84, 1.16, 42.84], [4.64, 4.05, 42.84], [3.24, 2.6, 41.31], [0.26, 5.49, 41.31], [1.75, 4.05, 39.83], [4.73, 1.16, 39.83], [3.15, 5.49, 38.3], [0.35, 2.6, 38.3], [1.84, 1.16, 36.82], [4.64, 4.05, 36.82], [3.24, 2.6, 35.29], [0.26, 5.49, 35.29], [1.75, 4.05, 33.81], [4.73, 1.16, 33.81], [3.15, 5.49, 32.28], [0.35, 2.6, 32.28], [1.83, 1.18, 30.8], [4.65, 4.04, 30.82], [3.25, 2.62, 29.26], [0.3, 5.44, 29.27], [2.02, 4.31, 27.72], [4.5, 0.89, 27.78], [0.44, 2.54, 27.23]], "largest_force_eV_per_A": 0.073}, "notes_on_the_results": {"warnings": ["InP's bare levels, and so the dipole, are those of its partly filled plane, and may be far from a real surface's. So may the line-up, where the crystals hardly bond.", "The comparison with measurements had no search of the whole zone, and took every spin–orbit shift from r²SCAN, so it doesn't test how the edges of Pb₂ZrTiO₆ are found here."], "why_null": "Values of other_endings that aren't known to be sound are left out."}, "run_times": ["structure search with the learned potential PET-MAD and D3 (82 atoms): 250 s on 16 vCPUs (AMD EPYC).", "r²SCAN+rVV10 potentials and edges of a bulk crystal in our DFT code, 2 runs (2 to 10 atoms): 7 to 13 s each on 16 vCPUs (AMD EPYC, Intel Xeon).", "HSE06 band edges of a bulk crystal in our DFT code, 2 runs (2 to 10 atoms): 19 to 39 s each on 16 vCPUs (Intel Xeon).", "r²SCAN+rVV10 relaxation of a slab in our DFT code, 7 runs (32 to 82 atoms): 43 to 568 s each on 16 vCPUs (AMD EPYC, Intel Xeon).", "r²SCAN+rVV10 single point of a slab in our DFT code, 7 runs (32 to 82 atoms): 38 to 168 s each on 16 vCPUs (Intel Xeon).", "HSE06 band edges of Pb₂ZrTiO₆, at listed points and over the zone, in our DFT code (10 atoms): 21 s on 16 vCPUs (AMD EPYC).", "HSE06 band edges of Pb₂ZrTiO₆ over the zone, without and with spin–orbit coupling, each started from r²SCAN, in our DFT code (10 atoms): 351 s on 16 vCPUs (Intel Xeon).", "HSE06 band edges of InP, at listed points and over the zone, in our DFT code (2 atoms): 7 s on 16 vCPUs (AMD EPYC)."]}